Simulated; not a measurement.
{"series": "Adsorption of the compounds MCl4 on amorphous SiO₂ with 2.1 OSiMe₃ and 2.1 OH per nm²", "what_changes": "the central atom M", "about": "These values are gathered from the members' own records, and the series may have further members that aren't given here. A pair of members is compared in the methods that have both. The methods disagree on it if two put it in opposite orders, each by more than any stated margin, and it's otherwise too close to tell if one is within that margin. Signs are counted likewise. A percentage is null where the mean size is within the margin. Agreement between methods doesn't show that they're right.", "quantities": [{"quantity": "adsorption energy, in eV", "methods_and_checks": ["Plane-wave PAW DFT, with one adsorbate in a periodic slab's cell. A learned potential proposed the poses, r²SCAN+rVV10 relaxed the best, and the other functionals took its lowest structure, which they relaxed again on metals and left as it was elsewhere, so another form may be lower in them. Each value is for the lowest structure found in which the adsorbate stays whole, counted from the clean slab and the free adsorbate, and is negative for binding. A member that reacted in every start, or in effect in its lowest structure, is missing. Reactions weren't searched for and no barrier was calculated, so a member with no remark on a lower product may be only metastable too. Members can also differ in their cell, as each one's coverage shows, and unlike surfaces in their slab's thickness and in how fully they're ended."], "members": [{"member": "SiCl4", "note": "0.7 per nm²; no bond to the surface, reaching below the outermost atoms; counted from another form of the clean slab, 0.08 eV below its first in r²SCAN+rVV10; its class is unchecked against measurements", "r²SCAN+rVV10": -0.45, "rev-vdW-DF2": -0.38, "RPBE-D3": -0.38, "HSE06-D3": -0.56, "ωB97M-V": -0.52}, {"member": "ZrCl4", "note": "0.7 per nm²; Zr bonded to the surface's O at 2.32 Å, reaching below the outermost atoms; counted from a metastable form of the clean slab; its class is unchecked against measurements; its own record has a doubt", "r²SCAN+rVV10": -1.4, "rev-vdW-DF2": -1.15, "RPBE-D3": -0.96, "HSE06-D3": -1.52, "ωB97M-V": -1.56}, {"member": "HfCl4", "note": "0.7 per nm²; Hf bonded to the surface's O at 2.28 Å, reaching below the outermost atoms; counted from a metastable form of the clean slab; its class is unchecked against measurements; its own record has a doubt", "r²SCAN+rVV10": -1.42, "rev-vdW-DF2": -1.15, "RPBE-D3": -0.97, "HSE06-D3": -1.53, "ωB97M-V": -1.58}], "agreement": {"margin": 0.05, "all methods": {"on_each_member's_sign": {"agree": 3, "disagree": 0}, "on_each_pair's_order": {"agree": 2, "disagree": 0, "too_close_to_tell": 1}}, "rev-vdW-DF2 against r²SCAN+rVV10": {"on_each_member's_sign": {"agree": 3, "disagree": 0}, "on_each_pair's_order": {"agree": 2, "disagree": 0, "too_close_to_tell": 1}, "mean_difference": 0.197, "mean_absolute_difference_as_percent_of_the_mean_size": 18.0, "mean_absolute_difference_in_changes_between_members_as_percent_of_their_mean_size": 20.6}, "RPBE-D3 against r²SCAN+rVV10": {"on_each_member's_sign": {"agree": 3, "disagree": 0}, "on_each_pair's_order": {"agree": 2, "disagree": 0, "too_close_to_tell": 1}, "mean_difference": 0.32, "mean_absolute_difference_as_percent_of_the_mean_size": 29.4, "mean_absolute_difference_in_changes_between_members_as_percent_of_their_mean_size": 39.2}, "HSE06-D3 against r²SCAN+rVV10": {"on_each_member's_sign": {"agree": 3, "disagree": 0}, "on_each_pair's_order": {"agree": 2, "disagree": 0, "too_close_to_tell": 1}, "mean_difference": -0.113, "mean_absolute_difference_as_percent_of_the_mean_size": 10.4, "mean_absolute_difference_in_changes_between_members_as_percent_of_their_mean_size": 1.0}, "ωB97M-V against r²SCAN+rVV10": {"on_each_member's_sign": {"agree": 3, "disagree": 0}, "on_each_pair's_order": {"agree": 2, "disagree": 0, "too_close_to_tell": 1}, "mean_difference": -0.13, "mean_absolute_difference_as_percent_of_the_mean_size": 11.9, "mean_absolute_difference_in_changes_between_members_as_percent_of_their_mean_size": 9.3}}}]}